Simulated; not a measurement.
{"formula": "ZnGeTeO6", "space_group": "P-31c", "property": "band gap", "method": {"name": "HSE06, without phonons or spin–orbit coupling, but for the values that name the coupling", "program": "dft", "known_error": "In our tests on 31 oxides and halides of Zn, Cd, Ga, In, Ge, Sn or Sb, HSE06's gap was nearly always narrower than the measured one, by 0.55 eV on average."}, "notes": ["HSE06's band edges were sought on its k-mesh, at points where the ground state's bands lie at or near their edges, and where its own levels pointed to a narrower gap. So a place that symmetry doesn't fix is usually taken from those bands, and is only rough.", "The change that spin–orbit coupling makes to the gap is from HSE06 made self-consistent with it.", "Coordinates of k are in the reciprocal axes of the conventional cell."], "values": {"band_gap_eV": 3.95, "gap_type": "indirect", "valence_top_at": "near k = (0.6, −0.2, 0.33)", "conduction_bottom_at": "Γ", "least_direct_gap_eV": 4.09, "least_direct_gap_at": "Γ", "band_gap_with_spin_orbit_eV": 3.95, "least_direct_gap_with_spin_orbit_eV": 4.1}, "structure": {"cell": {"a": 4.982, "c": 9.026}, "sites": [["Zn", "2b", 0, 0, 0], ["Ge", "2c", "1/3", "2/3", 0.25], ["Te", "2d", "2/3", "1/3", 0.25], ["O", "12i", -0.0048, 0.355, 0.6347]], "relaxed_in": "r²SCAN", "starting_structure": "a guess, made by putting other elements into a known structure and scaling its cell"}, "ground_state": {"method": "r²SCAN", "program": "dft", "energy_above_hull_meV_per_atom": 9, "band_gap_eV": 2.72, "band_gap_with_spin_orbit_eV": 2.72, "magnetic_order": "none"}, "run_times": {"this_property": ["HSE06 single point with band energies, 2 runs (18 atoms, bands at 2 k-points): 31 s (32 k-points) and 78 s (75 k-points) on 16 vCPUs.", "HSE06+SOC single point with band energies (18 atoms, 32 k-points, bands at 2 k-points): 5.5 min on 16 vCPUs (AMD EPYC).", "Together these used 2.0 vCPU-hours."]}}